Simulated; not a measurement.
{"formula": "FrLi3Cl4", "space_group": "Cmcm", "property": "orbital make-up of the electronic states", "method": {"name": "r²SCAN, with Löwdin's projections of the states", "program": "our DFT code", "known_error": "In our tests on 61 crystals, our DFT code and VASP agreed within 0.05 eV on a centre and 1 point on a share nine times in ten, but another choice of orbitals often changes a share by 10 to 60% of itself, and typically moves a centre by 0.1 eV, or by 0.3 for an early metal's d and 0.7 for a metal's p."}, "notes": ["Our DFT code projects the states on free atoms' orbitals, made orthogonal by Löwdin's method, and our own script averages over energy, so counts and shares are approximate.", "A shell's centre is the mean energy of the middle 80% of its filled states, over all its element's atoms, and its marks are the means around their 10% and 90% points. Its count includes its share of the bonds, so a formally empty shell has one too.", "Energies are from the valence-band top, and states are counted down to −17 eV. A shell may have gaps between its marks, so its centre is a mean and needn't be a level. Weight in a distant band can pull a mark far out, and the centre too.", "The shares of the highest filled and the lowest empty state are means over any states that are degenerate with them. Those within 0.3 eV can differ, since a flatter band nearby can outweigh that state.", "The values leave out spin–orbit coupling.", "The remaining notes are on the crystal's structure and ground state.", "Nearly all the compounds of Fr from which the hull is built are copies of like elements' compounds, so a missing competing phase is likelier than usual.", "The gap of a halide in r²SCAN is typically 25 to 35% too narrow, by our tests."], "caution": "Some of these results are doubtful; see the notes after them.", "values": {"filled_shells": {"Cl 3p": {"electrons_per_atom": 5.8, "centre_eV": -1.11, "lower_mark_eV": -2.2, "upper_mark_eV": -0.3}}, "shares_within_0.3_eV_of_the_valence_band_top_percent": {"Cl 3p": 98, "the rest": 2}, "shares_within_0.3_eV_of_the_conduction_band_bottom_percent": {"Cl 3p": 2, "the rest": 98}, "shares_of_the_highest_filled_state_percent": {"Cl 3p": 98, "the rest": 2}, "shares_of_the_lowest_empty_state_percent": {"the rest": 100}}, "structure": {"cell": {"a": 4.686, "b": 30.836, "c": 5.169}, "sites": [["Fr", "4c", 0, 0.1526, 0.25], ["Li", "4c", 0, 0.0319, 0.25], ["Li", "4c", 0, 0.2739, 0.25], ["Li", "4c", 0, 0.4297, 0.25], ["Cl", "4c", 0, 0.3507, 0.25], ["Cl", "4c", 0, 0.5588, 0.25], ["Cl", "4c", 0, 0.7469, 0.25], ["Cl", "4c", 0, 0.955, 0.25]], "relaxed_in": "r²SCAN", "starting_structure": "a guess, made by putting other elements into another crystal's structure, with its cell estimated from like compounds, by learned potentials and a fit to DFT's volumes"}, "ground_state": {"method": "r²SCAN", "program": "our DFT code", "energy_above_hull_meV_per_atom": 25, "magnetic_order": "none"}, "notes_on_the_results": {"notes": ["The rest of the states lies in shells that aren't named, such as most elements' outer s, or in no orbital, as between the atoms. At the conduction-band bottom it is so large that the named shells are a poor description. Most metals' empty p shells aren't projected on, so their neighbours' counts and shares take in part of that weight."]}, "run_times": {"this_property": ["Our DFT code, r²SCAN single point with density of states (16 atoms, 180 k-points, 1,584-point k-mesh for the density of states): 96 s on 16 vCPUs (Intel Xeon)."]}}